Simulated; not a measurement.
{"series": "Pairs of B on a site of Si with a defect on a site of O in zircon-type HfSiO4, at the charge +1", "what_changes": "the partner", "about": "These values are gathered from the members' own records, and the series may have further members that aren't given here. A pair of members is compared in the methods that have both. The methods disagree on it if two put it in opposite orders, each by more than any stated margin, and it's otherwise too close to tell if one is within that margin. Signs are counted likewise. A percentage is null where the mean size is within the margin. Agreement between methods doesn't show that they're right.", "quantities": [{"quantity": "the relaxation volume with the Fermi level tied to the conduction band's edge, in Å³", "methods_and_checks": ["Plane-wave PAW DFT, from supercells' stresses, with each method on its own lattice. Against measurements, and as a share of their mean size, HSE06 missed the volumes of 12 dopants in Si, Ge, GaAs and diamond by 20% on average, the pressure shifts of 16 levels in Si, Ge, GaAs and InP by 19%, and the traceless dipoles of 6 defects in Si and diamond by 26%, with every clear sign right. Most of those levels' shifts are largely the band's own. No other host was checked, and so no oxide or nitride."], "members": [{"member": "F on a site of O", "HSE06": 2.0, "DD-r²SCAN": 2.0, "HSEsol": 1.1}, {"member": "a vacancy of O", "HSE06": -0.8, "DD-r²SCAN": -0.9, "r²SCAN": -1.0, "HSEsol": -1.2}], "agreement": {"margin": 0.7, "all methods": {"on_each_member's_sign": {"agree": 2, "disagree": 0}, "on_each_pair's_order": {"agree": 1, "disagree": 0}}, "DD-r²SCAN against HSE06": {"on_each_member's_sign": {"agree": 2, "disagree": 0}, "on_each_pair's_order": {"agree": 1, "disagree": 0}, "mean_difference": -0.05, "mean_absolute_difference_as_percent_of_the_mean_size": 3.6, "mean_absolute_difference_in_changes_between_members_as_percent_of_their_mean_size": 3.6}, "HSEsol against HSE06": {"on_each_member's_sign": {"agree": 2, "disagree": 0}, "on_each_pair's_order": {"agree": 1, "disagree": 0}, "mean_difference": -0.65, "mean_absolute_difference_as_percent_of_the_mean_size": 46.4, "mean_absolute_difference_in_changes_between_members_as_percent_of_their_mean_size": 17.9}}}]}